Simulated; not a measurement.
{"material": "P6₃/mmc WSe₂(0001) on I-42m Cu₂ZnSiTe₄(110)", "family": "junctions of semiconductors and insulators", "design": {"substrate": "Cu2ZnSiTe4", "film": "WSe2", "fit": 1}, "method": "One abrupt interface between two stoichiometric slabs in vacuum, at 0 K, with the film strained to the substrate. Each crystal was relaxed beforehand in r²SCAN+rVV10 in VASP. The learned potential PET-MAD ranked its faces and endings, and with D3 chose the arrangement, and but for a ferromagnet set the film's thinning and inner displacements and each slab's far face, which DFT holds as they are. r²SCAN+rVV10 in our DFT code (PAW, 480 eV, dipole correction) relaxed up to 6 Å on each side of the interface, and the same atoms of each slab alone, for up to three pairs of endings. The values are those of the pair with the highest work of separation less what its two cuts cost in the potential. Band edges are those of the unstrained bulk crystals in HSE06, plus any spin–orbit shift from r²SCAN in VASP, lined up by the atoms' potentials in each slab's middle, and followed to the interface along any field there.", "check_against_measurements": {"summary": "The valence offsets were compared with published measurements on 103 pairs, whatever face was measured, and the conduction offsets on 40, many of them derived from measured gaps. They were 0.91 and 0.93 eV off (root mean square). Half of the valence offsets were within 0.38 eV, but 19 missed by over 1 eV, and the worst by 3.9 eV. Sorted afterwards, those with a face that is said to be made neutral by a partly filled plane, or with a warning of a field, did no better than predicting no change, and those with a gap of over 6 eV were about 1.2 eV off. The work and the dipole are unchecked. About a fifth of the library was added after this comparison: most of its magnets, ordered alloys and semimetals, every crystal of over 24 atoms, and those with Pr, Nd or a noble gas.", "properties": {"valence offset": {"bar": "missed, with a mean error in a change of 0.92 eV, against a bar of 0.35 and 1.76 for predicting no change", "least_change_taken_as_resolved": "0.95 eV"}, "conduction offset": {"bar": "missed, with a mean error in a change of 0.70 eV, against a bar of 0.35 and 1.42 for predicting no change", "least_change_taken_as_resolved": "0.95 eV"}}}, "known_limit": "An outer plane is only partly filled on Cu₂ZnSiTe₄(110) (which keeps CuTe of a plane of Cu₂Te₂). Such a face's bare levels may be far from a real surface's, and so may the line-up where the crystals hardly bond. The comparison with measurements didn't count these among its partly filled polar planes. Our DFT code often warns that a k-mesh, which is shifted off Γ, lacks the crystal's symmetry. For 107 bulk crystals with that warning, the HSE06 gaps were within 0.1 eV of VASP's. Its effect on the slabs is untested.", "warnings": ["Nothing tests whether the two crystals would react, or whether this interface could be grown. Other faces, endings or oxygen contents can give very different values."], "caution": "Some of these results are doubtful; see the notes after them.", "substrate": {"formula": "Cu2ZnSiTe4", "space_group": "I-42m", "lattice_lengths_A": [5.952, 5.952, 11.845], "face": "(110)", "cells_in_the_ending": 1, "outer_planes_before_relaxing": "CuTe, ZnSiTe₂ at 2.1 Å", "hse06_gap_eV": 0.88, "spin_orbit_coupling_included": true, "bare_ionisation_energy_eV": 5.13, "bare_electron_affinity_eV": 4.25}, "film": {"formula": "WSe2", "space_group": "P6_3/mmc", "lattice_lengths_A": [3.299, 3.299, 13.083], "face": "(0001)", "cells_in_the_ending": 1, "outer_planes_before_relaxing": "Se, W at 1.7 Å", "hse06_gap_eV": 1.42, "spin_orbit_coupling_included": true, "bare_ionisation_energy_eV": 5.01, "bare_electron_affinity_eV": 3.59}, "fit": "11 cells of WSe₂(0001) on 2 of Cu₂ZnSiTe₄(110), with [5-4-10] along [1-10], in 99.7 Å² and 228 atoms; the film is strained by +1.1% and −4.9% in the plane and +1.4% along its normal", "values": {"valence_offset_eV": -0.45, "conduction_offset_eV": 0.09, "work_of_separation_J_per_m2": 0.22, "shortest_distance_across_A": 2.48, "interface_dipole_eV": -0.57, "alignment": "between types I and II, as the two conduction edges are nearly level"}, "standard_errors": {}, "definitions": {"valence_offset_eV": "The film's valence edge less the substrate's.", "conduction_offset_eV": "The film's conduction edge less the substrate's.", "work_of_separation_J_per_m2": "The energy to part the interface into two relaxed slabs, with the film still strained.", "shortest_distance_across_A": "The shortest distance between an atom of the substrate and one of the film.", "interface_dipole_eV": "How far joining raises the film's levels against the substrate's, from where a common vacuum level puts them."}, "search": ["the learned potential PET-MAD, with D3's dispersion, relaxed 32 placings, and has a work of separation of 0.27 J/m² for this one", "Cu₂ZnSiTe₄ ends, before relaxing and in one cell of its face, in CuTe, ZnSiTe₂ at 2.1 Å", "WSe₂ ends, before relaxing and in one cell of its face, in Se, W at 1.7 Å"], "other_endings": [], "bonding": "shortest distance across 2.48 Å (Se–Cu, the film's atom first); contacts within 1.17 times their covalent radii and 0.7 Å of both atoms' shortest: Se–Cu 2.0 per nm² at 2.48–2.51 Å", "structure": {"cell_A": [[4.876, 6.861, 0.0], [-9.656, 6.861, 0.0], [0.0, 0.0, 64.8]], "symbols": "Cu Te Zn Si Te Te Te Cu Cu Te Zn Si Te Te Te Cu Cu Te Zn Si Te Te Te Cu Cu Te Zn Si Te Te Te Cu Cu Te Zn Si Te Te Te Cu Cu Te Zn Si Te Te Te Cu Cu Te Zn Si Te Te Te Cu Cu Te Zn Si Te Te Te Cu Cu Te Zn Si Te Te Te Cu Cu Te Zn Si Te Te Te Cu Cu Te Zn Si Te Te Te Cu Cu Te Zn Si Te Te Te Cu Se W Se Se W Se Se W Se Se W Se Se W Se Se W Se Se W Se Se W Se Se W Se Se W Se Se W Se Se W Se Se W Se Se W Se Se W Se Se W Se Se W Se Se W Se Se W Se Se W Se Se W Se Se W Se Se W Se Se W Se Se W Se Se W Se Se W Se Se W Se Se W Se Se W Se Se W Se Se W Se Se W Se Se W Se Se W Se Se W Se Se W Se Se W Se Se W Se Se W Se Se W Se Se W Se Se W Se Se W Se", "substrate_atoms": 96, "positions_from_the_learned_potential_A": [[-5.42, 7.35, 7.56], [-3.2, 7.82, 6.78], [-6.77, 10.19, 9.58], [-2.46, 6.84, 8.91], [-7.26, 7.66, 9.11], [-4.56, 11.17, 8.71], [-3.57, 7.76, 11.04], [-3.73, 10.33, 10.98], [-5.94, 6.87, 11.15], [1.15, 4.33, 11.22], [-2.39, 6.86, 13.22], [2.44, 3.43, 13.22], [-4.79, 11.06, 13.22], [-7.15, 7.74, 13.22], [1.19, 4.32, 15.26], [-6.02, 6.86, 15.33], [-3.58, 10.29, 15.33], [-3.64, 7.75, 15.4], [2.44, 3.43, 17.43], [-2.39, 6.86, 17.43], [-7.22, 7.63, 17.43], [-4.71, 11.17, 17.43], [-3.64, 7.75, 19.47], [-3.58, 10.29, 19.54], [-6.02, 6.86, 19.54], [1.19, 4.32, 19.6], [-2.39, 6.86, 21.64], [2.44, 3.43, 21.64], [-4.79, 11.06, 21.64], [-7.15, 7.74, 21.64], [1.19, 4.32, 23.68], [-6.02, 6.86, 23.74], [-3.58, 10.29, 23.74], [-3.64, 7.75, 23.81], [2.44, 3.43, 25.85], [-2.39, 6.86, 25.85], [-7.22, 7.63, 25.85], [-4.71, 11.17, 25.85], [-3.66, 7.76, 27.88], [-3.62, 10.35, 28.05], [-6.17, 6.96, 28.12], [1.23, 4.37, 27.92], [-9.19, 6.64, 29.56], [2.31, 3.47, 30.04], [-4.79, 11.0, 30.27], [-7.04, 7.81, 30.4], [1.23, 4.82, 31.8], [-1.18, 4.22, 32.33], [1.84, 7.35, 7.56], [-0.81, 0.96, 6.78], [-4.38, 3.33, 9.58], [4.81, 6.84, 8.91], [0.01, 7.66, 9.11], [-2.17, 4.31, 8.71], [-1.18, 0.9, 11.04], [-1.34, 3.47, 10.98], [1.33, 6.87, 11.15], [-1.24, 11.19, 11.22], [-0.0, 0.0, 13.22], [0.05, 10.29, 13.22], [-2.4, 4.2, 13.22], [0.12, 7.74, 13.22], [-1.2, 11.18, 15.26], [1.24, 6.86, 15.33], [-1.2, 3.43, 15.33], [3.62, 7.75, 15.4], [-4.83, 3.43, 17.43], [4.88, 6.86, 17.43], [0.04, 7.63, 17.43], [-2.32, 4.31, 17.43], [-1.25, 0.89, 19.47], [-1.2, 3.43, 19.54], [1.24, 6.86, 19.54], [-6.08, 4.32, 19.6], [-0.0, 0.0, 21.64], [0.05, 10.29, 21.64], [-2.4, 4.2, 21.64], [0.12, 7.74, 21.64], [-6.08, 4.32, 23.68], [1.24, 6.86, 23.74], [-1.2, 3.43, 23.74], [-1.25, 0.89, 23.81], [-4.83, 3.43, 25.85], [-0.0, 0.0, 25.85], [0.04, 7.63, 25.85], [-2.32, 4.31, 25.85], [3.63, 7.73, 27.9], [-1.13, 3.44, 27.96], [1.11, 6.93, 28.1], [-6.11, 4.39, 27.86], [-1.93, 6.66, 29.52], [-0.02, 10.31, 29.87], [-2.38, 4.13, 30.1], [0.23, 7.81, 30.34], [-5.83, 4.75, 31.7], [-3.22, 10.78, 32.25], [-4.01, 4.22, 58.02], [-1.02, 10.89, 56.33], [-4.01, 4.22, 54.65], [-1.0, 10.88, 51.3], [-3.99, 4.22, 49.62], [-1.0, 10.88, 47.93], [-3.98, 4.21, 44.66], [-1.0, 10.88, 42.97], [-3.98, 4.21, 41.28], [-5.19, 5.59, 38.05], [-3.28, 5.8, 36.36], [-5.2, 5.63, 34.73], [1.29, 7.96, 58.02], [-0.6, 7.77, 56.33], [1.29, 7.96, 54.65], [-0.58, 7.76, 51.3], [1.31, 7.96, 49.62], [-0.58, 7.76, 47.93], [1.32, 7.95, 44.66], [-0.57, 7.76, 42.97], [1.32, 7.95, 41.28], [0.1, 9.35, 38.04], [-2.88, 2.67, 36.35], [0.09, 9.34, 34.67], [-1.36, 6.09, 58.02], [-3.25, 5.9, 56.33], [-1.36, 6.09, 54.65], [-3.23, 5.89, 51.3], [-1.34, 6.09, 49.62], [-3.23, 5.89, 47.93], [-1.33, 6.08, 44.66], [-3.22, 5.88, 42.97], [-1.33, 6.08, 41.28], [-2.55, 7.47, 38.06], [-0.67, 7.68, 36.38], [-2.55, 7.48, 34.67], [4.37, 6.72, 58.02], [2.48, 6.52, 56.33], [4.37, 6.72, 54.65], [2.5, 6.52, 51.3], [4.39, 6.71, 49.62], [2.5, 6.52, 47.93], [4.4, 6.7, 44.66], [2.5, 6.51, 42.97], [4.39, 6.7, 41.28], [-1.72, 1.24, 38.06], [0.19, 1.41, 36.4], [-1.69, 1.21, 34.68], [1.72, 4.84, 58.02], [-0.17, 4.65, 56.33], [1.72, 4.84, 54.65], [-0.15, 4.64, 51.3], [1.74, 4.84, 49.62], [-0.15, 4.65, 47.93], [1.74, 4.83, 44.66], [-0.15, 4.64, 42.97], [1.74, 4.83, 41.28], [0.52, 6.23, 38.06], [2.42, 6.42, 36.38], [0.53, 6.24, 34.71], [-0.93, 2.97, 58.02], [-2.82, 2.78, 56.33], [-0.93, 2.97, 54.65], [-2.8, 2.77, 51.3], [-0.91, 2.97, 49.62], [-2.8, 2.77, 47.93], [-0.91, 2.96, 44.66], [-2.8, 2.77, 42.97], [-0.91, 2.96, 41.28], [-2.12, 4.34, 38.05], [-0.23, 4.54, 36.38], [-2.09, 4.34, 34.65], [-7.08, 5.47, 58.02], [-4.1, 12.13, 56.33], [-7.08, 5.47, 54.65], [-4.08, 12.13, 51.3], [-7.06, 5.46, 49.62], [-4.08, 12.13, 47.93], [-7.06, 5.46, 44.66], [-4.08, 12.12, 42.97], [-7.06, 5.46, 41.28], [-8.28, 6.84, 38.09], [-6.4, 7.05, 36.4], [-8.28, 6.85, 34.7], [-4.86, 10.46, 58.02], [-6.75, 10.26, 56.33], [-4.86, 10.46, 54.65], [-6.73, 10.26, 51.3], [-4.84, 10.45, 49.62], [-6.73, 10.26, 47.93], [-4.83, 10.45, 44.66], [-6.73, 10.25, 42.97], [-4.84, 10.45, 41.28], [-6.06, 11.84, 38.07], [-4.17, 12.03, 36.39], [-6.06, 11.83, 34.7], [-7.51, 8.59, 58.02], [0.25, 1.53, 56.33], [-7.51, 8.59, 54.65], [0.27, 1.53, 51.3], [-7.49, 8.58, 49.62], [0.27, 1.53, 47.93], [-7.49, 8.57, 44.66], [0.28, 1.52, 42.97], [-7.49, 8.57, 41.28], [0.95, 3.1, 38.07], [-6.81, 10.16, 36.39], [0.96, 3.07, 34.73], [-1.78, 9.21, 58.02], [-3.67, 9.02, 56.33], [-1.78, 9.21, 54.65], [-3.66, 9.01, 51.3], [-1.76, 9.21, 49.62], [-3.65, 9.01, 47.93], [-1.76, 9.2, 44.66], [-3.65, 9.0, 42.97], [-1.76, 9.2, 41.28], [-2.98, 10.58, 38.06], [-1.09, 10.78, 36.36], [-3.01, 10.59, 34.69], [-4.43, 7.34, 58.02], [-6.32, 7.14, 56.33], [-4.43, 7.34, 54.65], [-6.31, 7.14, 51.3], [-4.41, 7.33, 49.62], [-6.31, 7.14, 47.93], [-4.41, 7.33, 44.66], [-6.3, 7.13, 42.97], [-4.41, 7.33, 41.28], [-5.62, 8.72, 38.08], [-3.75, 8.91, 36.38], [-5.64, 8.71, 34.69]], "relaxed_positions_A": [[-5.42, 7.35, 7.56], [-3.2, 7.82, 6.78], [-6.77, 10.19, 9.58], [-2.46, 6.84, 8.91], [-7.26, 7.66, 9.11], [-4.56, 11.17, 8.71], [-3.57, 7.76, 11.04], [-3.73, 10.33, 10.98], [-5.94, 6.87, 11.15], [1.15, 4.33, 11.22], [-2.39, 6.86, 13.22], [2.44, 3.43, 13.22], [-4.79, 11.06, 13.22], [-7.15, 7.74, 13.22], [1.19, 4.32, 15.26], [-6.02, 6.86, 15.33], [-3.58, 10.29, 15.33], [-3.64, 7.75, 15.4], [2.44, 3.43, 17.43], [-2.39, 6.86, 17.43], [-7.22, 7.63, 17.43], [-4.71, 11.17, 17.43], [-3.64, 7.75, 19.47], [-3.58, 10.29, 19.54], [-6.02, 6.86, 19.54], [1.19, 4.32, 19.6], [-2.39, 6.86, 21.64], [2.44, 3.43, 21.64], [-4.79, 11.06, 21.64], [-7.15, 7.74, 21.64], [1.19, 4.32, 23.68], [-6.02, 6.86, 23.74], [-3.58, 10.29, 23.74], [-3.64, 7.75, 23.81], [2.44, 3.43, 25.85], [-2.39, 6.86, 25.85], [-7.22, 7.63, 25.85], [-4.71, 11.17, 25.85], [-3.67, 7.76, 27.89], [-3.62, 10.34, 28.04], [-6.15, 6.95, 28.09], [1.21, 4.38, 27.92], [-9.23, 6.65, 29.58], [2.3, 3.48, 30.02], [-4.79, 11.0, 30.25], [-7.06, 7.82, 30.35], [1.24, 4.8, 31.83], [-1.17, 4.24, 32.31], [1.84, 7.35, 7.56], [-0.81, 0.96, 6.78], [-4.38, 3.33, 9.58], [4.81, 6.84, 8.91], [0.01, 7.66, 9.11], [-2.17, 4.31, 8.71], [-1.18, 0.9, 11.04], [-1.34, 3.47, 10.98], [1.33, 6.87, 11.15], [-1.24, 11.19, 11.22], [0.0, 0.0, 13.22], [0.05, 10.29, 13.22], [-2.4, 4.2, 13.22], [0.12, 7.74, 13.22], [-1.2, 11.18, 15.26], [1.24, 6.86, 15.33], [-1.2, 3.43, 15.33], [3.62, 7.75, 15.4], [-4.83, 3.43, 17.43], [4.88, 6.86, 17.43], [0.04, 7.63, 17.43], [-2.32, 4.31, 17.43], [-1.25, 0.89, 19.47], [-1.2, 3.43, 19.54], [1.24, 6.86, 19.54], [-6.08, 4.32, 19.6], [0.0, 0.0, 21.64], [0.05, 10.29, 21.64], [-2.4, 4.2, 21.64], [0.12, 7.74, 21.64], [-6.08, 4.32, 23.68], [1.24, 6.86, 23.74], [-1.2, 3.43, 23.74], [-1.25, 0.89, 23.81], [-4.83, 3.43, 25.85], [0.0, 0.0, 25.85], [0.04, 7.63, 25.85], [-2.32, 4.31, 25.85], [3.62, 7.74, 27.9], [-1.14, 3.44, 27.97], [1.14, 6.93, 28.07], [-6.13, 4.4, 27.86], [-1.97, 6.66, 29.52], [-0.03, 10.32, 29.86], [-2.39, 4.14, 30.1], [0.21, 7.82, 30.29], [-5.81, 4.73, 31.74], [-3.23, 10.82, 32.24], [-3.95, 4.23, 58.18], [-0.96, 10.9, 56.49], [-3.95, 4.23, 54.8], [-0.94, 10.89, 51.46], [-3.93, 4.23, 49.77], [-0.94, 10.9, 48.08], [-3.92, 4.22, 44.82], [-0.94, 10.89, 43.13], [-3.92, 4.22, 41.44], [-5.18, 5.58, 38.07], [-3.29, 5.79, 36.37], [-5.2, 5.63, 34.74], [1.35, 7.98, 58.18], [-0.54, 7.78, 56.49], [1.35, 7.98, 54.8], [-0.52, 7.78, 51.46], [1.37, 7.97, 49.77], [-0.52, 7.78, 48.08], [1.38, 7.96, 44.82], [-0.51, 7.77, 43.13], [1.38, 7.96, 41.44], [0.11, 9.35, 38.05], [-2.88, 2.67, 36.35], [0.1, 9.34, 34.67], [-1.3, 6.1, 58.18], [-3.19, 5.91, 56.49], [-1.3, 6.1, 54.8], [-3.17, 5.9, 51.46], [-1.28, 6.1, 49.77], [-3.17, 5.9, 48.08], [-1.27, 6.09, 44.82], [-3.17, 5.9, 43.13], [-1.27, 6.09, 41.44], [-2.55, 7.46, 38.07], [-0.67, 7.67, 36.38], [-2.55, 7.47, 34.68], [4.43, 6.73, 58.18], [2.54, 6.53, 56.49], [4.43, 6.73, 54.8], [2.56, 6.53, 51.46], [4.45, 6.72, 49.77], [2.56, 6.53, 48.08], [4.45, 6.71, 44.82], [2.56, 6.52, 43.13], [4.45, 6.72, 41.44], [-1.72, 1.24, 38.08], [0.19, 1.41, 36.42], [-1.68, 1.21, 34.69], [1.78, 4.86, 58.18], [-0.11, 4.66, 56.49], [1.78, 4.86, 54.8], [-0.09, 4.66, 51.46], [1.8, 4.85, 49.77], [-0.09, 4.66, 48.08], [1.8, 4.84, 44.82], [-0.09, 4.65, 43.13], [1.8, 4.84, 41.44], [0.52, 6.22, 38.07], [2.42, 6.41, 36.39], [0.53, 6.23, 34.71], [-0.87, 2.99, 58.18], [-2.76, 2.79, 56.49], [-0.87, 2.98, 54.8], [-2.74, 2.78, 51.46], [-0.85, 2.98, 49.77], [-2.74, 2.79, 48.08], [-0.85, 2.97, 44.82], [-2.74, 2.78, 43.13], [-0.85, 2.97, 41.44], [-2.12, 4.34, 38.05], [-0.22, 4.54, 36.39], [-2.08, 4.34, 34.65], [-7.03, 5.48, 58.18], [-4.04, 12.15, 56.49], [-7.03, 5.48, 54.8], [-4.02, 12.14, 51.46], [-7.0, 5.47, 49.77], [-4.02, 12.14, 48.08], [-7.0, 5.47, 44.82], [-4.02, 12.13, 43.13], [-7.0, 5.47, 41.44], [-8.28, 6.83, 38.11], [-6.4, 7.05, 36.42], [-8.29, 6.84, 34.72], [-4.8, 10.47, 58.18], [-6.69, 10.28, 56.49], [-4.8, 10.47, 54.8], [-6.67, 10.27, 51.46], [-4.78, 10.46, 49.77], [-6.67, 10.27, 48.08], [-4.78, 10.46, 44.82], [-6.67, 10.26, 43.13], [-4.78, 10.46, 41.44], [-6.06, 11.84, 38.1], [-4.17, 12.03, 36.41], [-6.05, 11.82, 34.71], [-7.45, 8.6, 58.18], [0.31, 1.54, 56.49], [-7.45, 8.6, 54.8], [0.33, 1.54, 51.46], [-7.43, 8.59, 49.77], [0.33, 1.54, 48.08], [-7.43, 8.59, 44.82], [0.34, 1.53, 43.13], [-7.43, 8.59, 41.44], [0.95, 3.1, 38.1], [-6.81, 10.15, 36.41], [0.96, 3.06, 34.74], [-1.72, 9.22, 58.18], [-3.61, 9.03, 56.49], [-1.72, 9.22, 54.8], [-3.6, 9.02, 51.46], [-1.7, 9.22, 49.77], [-3.6, 9.02, 48.08], [-1.7, 9.21, 44.82], [-3.59, 9.02, 43.13], [-1.7, 9.21, 41.44], [-2.97, 10.58, 38.06], [-1.08, 10.78, 36.36], [-3.02, 10.59, 34.7], [-4.37, 7.35, 58.18], [-6.27, 7.16, 56.49], [-4.37, 7.35, 54.8], [-6.25, 7.15, 51.46], [-4.35, 7.35, 49.77], [-6.25, 7.15, 48.08], [-4.35, 7.34, 44.82], [-6.24, 7.14, 43.13], [-4.35, 7.34, 41.44], [-5.62, 8.71, 38.1], [-3.75, 8.9, 36.39], [-5.65, 8.71, 34.7]], "largest_force_eV_per_A": 0.013}, "notes_on_the_results": {"warnings": ["The interface has rearranged, moving an atom of Se in WSe₂ by 1.7 Å. The work includes that, and another search could end elsewhere."]}, "run_times": ["structure search with the learned potential PET-MAD and D3 (228 atoms): 326 s on 16 vCPUs (AMD EPYC).", "r²SCAN+rVV10 potentials and edges of a bulk crystal in our DFT code, 2 runs (6 to 8 atoms): 6 to 8 s each on 16 vCPUs (AMD EPYC).", "HSE06 band edges of a bulk crystal in our DFT code, 2 runs (6 to 8 atoms): 15 to 17 s each on 16 vCPUs (AMD EPYC).", "r²SCAN+rVV10 relaxation of a slab in our DFT code, 3 runs (96 to 228 atoms): 276 to 1,575 s each on 16 vCPUs (AMD EPYC, Intel Xeon).", "r²SCAN+rVV10 single point of a slab in our DFT code (228 atoms): 1,039 s on 60 vCPUs (AMD EPYC).", "r²SCAN+rVV10 single point of a slab in our DFT code, 2 runs (96 to 132 atoms): 121 to 526 s each on 16 vCPUs (AMD EPYC, Intel Xeon)."]}